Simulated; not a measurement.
{"material": "Cmcm SnSe(010) on F-43m NdPdBi(100)", "family": "junctions of semiconductors and insulators", "design": {"substrate": "NdPdBi", "film": "SnSe Cmcm", "fit": 1}, "method": "One abrupt interface between two stoichiometric slabs in vacuum, at 0 K, with the film strained to the substrate. Indices are on the axes of each space group's standard setting. Each crystal was relaxed beforehand in r²SCAN+rVV10 in VASP. The learned potential PET-MAD ranked its faces and endings, and with D3 chose the arrangement, and but for magnetic metals and some other magnets set the film's thinning and inner displacements and each slab's far face, which DFT holds as they are. r²SCAN+rVV10 in our DFT code (PAW, 480 eV, dipole correction) relaxed up to 6 Å on each side of the interface, and the same atoms of each slab alone, for up to three pairs of endings. The values are those of the pair with the highest work of separation less the cost of its two cuts, which is the potential's less what the bare slabs gain in DFT. Band edges are those of the unstrained bulk crystals in HSE06, plus any spin–orbit shift from r²SCAN in VASP, lined up by the atoms' potentials in each slab's middle, and followed to the interface along any field there.", "check_against_measurements": {"summary": "The valence offsets were compared with published measurements on 103 pairs, whatever face was measured, and the conduction offsets on 40, many of them derived from measured gaps. They were 0.91 and 0.93 eV off (root mean square). Half of the valence offsets were within 0.38 eV, but 19 missed by over 1 eV, and the worst by 3.9 eV. Sorted afterwards, those with a face that is said to be made neutral by a partly filled plane, or with a warning of a field, did no better than predicting no change, and those with a gap of over 6 eV were about 1.2 eV off. The work and the dipole are unchecked. About a fifth of the library was added after this comparison: most of its magnets, ordered alloys and semimetals, every crystal of over 24 atoms, and those with Pr, Nd or a noble gas.", "properties": {"valence offset": {"bar": "missed, with a mean error in a change of 0.92 eV, against a bar of 0.35 and 1.76 for predicting no change", "least_change_taken_as_resolved": "0.95 eV"}, "conduction offset": {"bar": "missed, with a mean error in a change of 0.70 eV, against a bar of 0.35 and 1.42 for predicting no change", "least_change_taken_as_resolved": "0.95 eV"}}}, "known_limit": "Our DFT code often warns that a k-mesh, which is shifted off Γ, lacks the crystal's symmetry. For 107 bulk crystals with that warning, the HSE06 gaps were within 0.1 eV of VASP's. Its effect on the slabs is untested.", "warnings": ["Spin–orbit coupling may close or invert NdPdBi's gap, which these edges don't allow for, so they may be out by a few tenths of an eV.", "The 4f electrons of Nd are held in the core, as for a trivalent atom, by pslibrary's PAW files with an added f projector that was set by agreement with VASP.", "In real NdPdBi, 4f levels can lie inside this gap, which may then be narrower, and neither code has them.", "Nothing tests how far the two crystals would react in time, or whether this interface could be grown. Other faces, endings or oxygen contents can give very different values."], "caution": "Some of these results are doubtful; see the notes after them.", "substrate": {"formula": "NdPdBi", "space_group": "F-43m", "lattice_lengths_A": [6.797, 6.797, 6.797], "face": "(100)", "cells_in_the_ending": 2, "outer_planes_before_relaxing": "Pd, Nd₂Bi₂ at 1.7 Å", "on_the_relaxed_bare_face": "each element's outermost atom lies at a depth of 0.0 Å for Pd, 1.2 Å for Bi and 1.3 Å for Nd", "hse06_gap_eV": 0.21, "r2scan_rvv10_gap_without_spin_orbit_coupling_eV": 0.22, "spin_orbit_coupling_included": true, "bare_ionisation_energy_eV": 3.65, "bare_electron_affinity_eV": 3.43}, "film": {"formula": "SnSe", "space_group": "Cmcm", "lattice_lengths_A": [4.255, 11.738, 4.228], "face": "(010)", "cells_in_the_ending": 1, "outer_planes_before_relaxing": "SnSe, SnSe at 2.8 Å", "on_the_relaxed_bare_face": "each element's outermost atom lies at a depth of 0.0 Å for Sn and 0.2 Å for Se", "note": "The lattice lengths are the unstrained crystal's, and the bare levels the strained film's.", "hse06_gap_eV": 0.49, "r2scan_rvv10_gap_without_spin_orbit_coupling_eV": 0.32, "spin_orbit_coupling_included": true, "bare_ionisation_energy_eV": 4.45, "bare_electron_affinity_eV": 3.96}, "fit": "5 cells of SnSe(010) on 4 of NdPdBi(100), with [201] along [01-1], in 92.4 Å² and 164 atoms; the film is strained by +1.7% and +1.0% in the plane and −0.3% along its normal", "values": {"valence_offset_eV": -0.81, "conduction_offset_eV": -0.54, "work_of_separation_J_per_m2": 0.87, "shortest_distance_across_A": 2.57, "interface_dipole_eV": -0.01, "alignment": "a broken gap (type III), with the lower conduction edge in SnSe and the higher valence edge in NdPdBi"}, "standard_errors": {"valence_offset_eV": 0.2, "conduction_offset_eV": 0.2, "interface_dipole_eV": 0.2}, "definitions": {"valence_offset_eV": "The film's valence edge less the substrate's.", "conduction_offset_eV": "The film's conduction edge less the substrate's.", "work_of_separation_J_per_m2": "The energy to part the interface into two relaxed slabs, with the film still strained.", "shortest_distance_across_A": "The shortest distance between an atom of the substrate and one of the film.", "interface_dipole_eV": "How far joining raises the film's levels against the substrate's, from where a common vacuum level puts them.", "standard_errors": "Rough allowances for tied endings, a field in a slab, charge in r²SCAN's bands or a semimetal's gap on the k-mesh. They aren't statistical, and leave out the method's own error."}, "search": ["the learned potential PET-MAD, with D3's dispersion, relaxed 32 placings, and has a work of separation of 1.02 J/m² for this one", "NdPdBi(100) is made neutral by a partly filled outer plane, and ends, before relaxing and in 2 cells of its face, in Pd, Nd₂Bi₂ at 1.7 Å", "SnSe ends, before relaxing and in one cell of its face, in SnSe, SnSe at 2.8 Å", "the potential has no spin, and was given La in place of Nd"], "other_endings": [], "bonding": "shortest distance across 2.57 Å (Se–Pd, the film's atom first); contacts within 1.17 times their covalent radii and 0.7 Å of both atoms' shortest: Se–Pd 2.2 per nm² at 2.57–2.59 Å, Sn–Pd 2.2 per nm² at 2.65 Å, Se–Nd 2.2 per nm² at 3.24–3.30 Å, Sn–Nd 4.3 per nm² at 3.40–3.91 Å", "structure": {"cell_A": [[0.0, 9.612, 0.0], [-9.612, 0.0, 0.0], [0.0, 0.0, 60.48]], "symbols": "Pd Nd Bi Nd Bi Pd Pd Nd Bi Nd Bi Pd Pd Nd Bi Nd Bi Pd Pd Nd Bi Nd Bi Pd Pd Nd Bi Nd Bi Pd Pd Nd Bi Nd Bi Pd Pd Nd Bi Nd Bi Pd Pd Nd Bi Nd Bi Pd Pd Nd Bi Nd Bi Pd Pd Nd Bi Nd Bi Pd Pd Nd Bi Nd Bi Pd Pd Nd Bi Nd Bi Pd Pd Nd Bi Nd Bi Pd Pd Nd Bi Nd Bi Pd Sn Se Se Sn Sn Se Se Sn Sn Se Se Sn Sn Se Se Sn Sn Se Se Sn Sn Se Se Sn Sn Se Se Sn Sn Se Se Sn Sn Se Se Sn Sn Se Se Sn Sn Se Se Sn Sn Se Se Sn Sn Se Se Sn Sn Se Se Sn Sn Se Se Sn Sn Se Se Sn Sn Se Se Sn Sn Se Se Sn Sn Se Se Sn Sn Se Se Sn", "substrate_atoms": 84, "positions_from_the_learned_potential_A": [[-0.01, 2.41, 7.41], [-0.01, 9.59, 8.74], [-2.47, 2.41, 8.7], [-0.01, 4.85, 8.73], [-7.16, 2.41, 8.7], [-7.22, 4.81, 10.47], [-2.41, 4.81, 10.47], [-7.21, 2.41, 12.15], [-0.0, 4.81, 12.17], [-7.21, 7.21, 12.15], [-0.0, 0.0, 12.17], [-0.0, 2.4, 13.9], [-0.0, 7.21, 13.9], [-4.81, 4.81, 15.59], [-2.4, 2.4, 15.59], [0.0, 4.81, 15.59], [-2.4, 7.21, 15.59], [-7.21, 4.81, 17.29], [-2.4, 4.81, 17.29], [-7.21, 2.4, 18.99], [0.0, 4.81, 18.99], [-2.4, 2.4, 18.99], [0.0, 0.0, 18.99], [0.0, 2.4, 20.69], [-0.0, 7.21, 20.69], [-4.81, 4.81, 22.39], [-2.4, 2.4, 22.39], [0.0, 4.81, 22.39], [-7.21, 2.4, 22.39], [-7.21, 4.81, 24.09], [-2.4, 4.81, 24.09], [-2.42, 7.2, 25.81], [-9.59, 4.8, 25.82], [-2.42, 2.42, 25.81], [-0.02, 9.61, 25.82], [-9.61, 2.39, 27.51], [-9.61, 7.21, 27.5], [-0.1, 0.01, 29.35], [-2.4, 2.47, 29.16], [-9.5, 4.78, 29.31], [-7.2, 2.31, 29.16], [-2.38, 4.87, 30.79], [-4.81, 7.21, 7.41], [-4.81, 4.78, 8.74], [-7.28, 7.22, 8.7], [-4.81, 0.04, 8.73], [-2.35, 7.22, 8.7], [-2.41, 0.0, 10.47], [-7.21, 0.01, 10.47], [-2.41, 7.21, 12.15], [-4.81, 0.0, 12.17], [-2.4, 2.41, 12.15], [-4.81, 4.81, 12.17], [-4.81, 7.21, 13.9], [-4.81, 2.4, 13.9], [0.0, 0.0, 15.59], [-7.21, 7.21, 15.59], [-4.81, 0.0, 15.59], [-7.21, 2.4, 15.59], [-2.4, 9.61, 17.29], [-7.21, 0.0, 17.29], [-2.4, 7.21, 18.99], [-4.81, 0.0, 18.99], [-7.21, 7.21, 18.99], [-4.81, 4.81, 18.99], [-4.81, 7.21, 20.69], [-4.81, 2.4, 20.69], [0.0, 0.0, 22.39], [-7.21, 7.21, 22.39], [-4.81, 0.0, 22.39], [-2.4, 7.21, 22.39], [-2.4, 0.0, 24.09], [-7.21, 0.0, 24.09], [-7.19, 2.39, 25.81], [-4.78, 0.0, 25.87], [-7.19, 7.22, 25.8], [-4.83, 4.8, 25.88], [-4.8, 7.2, 27.56], [-4.8, 2.41, 27.59], [-4.97, 4.82, 29.55], [-7.21, 7.22, 29.13], [-4.64, 9.6, 29.5], [-2.39, 7.2, 29.13], [-7.23, 9.51, 30.81], [-4.96, 2.11, 53.07], [-5.67, 8.96, 52.83], [-4.71, 2.25, 50.38], [-5.95, 8.87, 50.15], [-3.84, 0.23, 47.16], [-6.72, 1.19, 46.95], [-3.83, 0.23, 44.47], [-6.72, 1.19, 44.25], [-4.8, 2.15, 41.31], [-5.76, 8.88, 41.09], [-4.79, 2.15, 38.62], [-5.76, 8.88, 38.4], [-4.17, 0.72, 35.64], [-4.9, 7.16, 35.15], [-3.96, 0.32, 32.62], [-7.09, 1.81, 32.63], [-3.04, 7.87, 53.07], [-3.75, 5.11, 52.83], [-2.79, 8.01, 50.38], [-4.03, 5.02, 50.15], [-1.91, 6.0, 47.16], [-4.8, 6.96, 46.95], [-1.91, 6.0, 44.47], [-4.8, 6.96, 44.25], [-2.87, 7.92, 41.31], [-3.83, 5.04, 41.09], [-2.87, 7.92, 38.62], [-3.84, 5.04, 38.4], [-2.2, 6.46, 35.62], [-3.01, 3.33, 35.31], [-1.95, 6.3, 32.86], [-5.07, 7.21, 32.45], [-1.11, 4.03, 53.07], [-1.83, 1.27, 52.83], [-0.87, 4.17, 50.38], [-2.11, 1.18, 50.15], [-9.6, 2.15, 47.16], [-2.87, 3.12, 46.95], [-9.6, 2.15, 44.47], [-2.88, 3.11, 44.25], [-0.95, 4.08, 41.31], [-1.91, 1.19, 41.09], [-0.95, 4.08, 38.62], [-1.92, 1.19, 38.4], [-0.28, 2.58, 35.45], [-1.09, 9.1, 35.12], [-0.16, 2.42, 32.67], [-3.07, 3.03, 32.6], [-8.8, 0.18, 53.07], [-9.52, 7.04, 52.83], [-8.56, 0.32, 50.38], [-0.18, 6.95, 50.15], [-7.68, 7.92, 47.16], [-0.95, 8.88, 46.95], [-7.68, 7.92, 44.47], [-0.96, 8.88, 44.25], [-8.64, 0.23, 41.31], [-9.6, 6.96, 41.09], [-8.64, 0.23, 38.62], [-9.61, 6.96, 38.4], [-7.99, 8.42, 35.59], [-8.73, 5.23, 35.17], [-7.76, 8.03, 32.86], [-1.34, 8.97, 32.43], [-6.88, 5.95, 53.07], [-7.59, 3.19, 52.83], [-6.64, 6.09, 50.38], [-7.87, 3.1, 50.15], [-5.76, 4.08, 47.16], [-8.64, 5.04, 46.95], [-5.76, 4.08, 44.47], [-8.65, 5.04, 44.25], [-6.72, 6.0, 41.31], [-7.68, 3.12, 41.09], [-6.72, 6.0, 38.62], [-7.68, 3.11, 38.4], [-5.99, 4.59, 35.51], [-6.86, 1.39, 35.34], [-5.89, 4.31, 32.61], [-8.8, 5.44, 32.54]], "relaxed_positions_A": [[-0.01, 2.41, 7.41], [-0.01, 9.59, 8.74], [-2.47, 2.41, 8.7], [-0.01, 4.85, 8.73], [-7.16, 2.41, 8.7], [-7.22, 4.81, 10.47], [-2.41, 4.81, 10.47], [-7.21, 2.41, 12.15], [-0.0, 4.81, 12.17], [-7.21, 7.21, 12.15], [-0.0, 0.0, 12.17], [0.0, 2.4, 13.9], [0.0, 7.21, 13.9], [-4.81, 4.81, 15.59], [-2.4, 2.4, 15.59], [0.0, 4.81, 15.59], [-2.4, 7.21, 15.59], [-7.21, 4.81, 17.29], [-2.4, 4.81, 17.29], [-7.21, 2.4, 18.99], [0.0, 4.81, 18.99], [-2.4, 2.4, 18.99], [0.0, 0.0, 18.99], [0.0, 2.4, 20.69], [0.0, 7.21, 20.69], [-4.81, 4.81, 22.39], [-2.4, 2.4, 22.39], [0.0, 4.81, 22.39], [-7.21, 2.4, 22.39], [-7.21, 4.81, 24.09], [-2.4, 4.81, 24.09], [-2.42, 7.21, 25.77], [-9.6, 4.8, 25.79], [-2.42, 2.41, 25.78], [-0.01, 9.61, 25.79], [-9.62, 2.4, 27.46], [-9.61, 7.21, 27.45], [-0.1, -0.0, 29.2], [-2.39, 2.42, 29.16], [-9.52, 4.8, 29.17], [-7.24, 2.38, 29.16], [-2.38, 4.89, 30.68], [-4.81, 7.21, 7.41], [-4.81, 4.78, 8.74], [-7.28, 7.22, 8.7], [-4.81, 0.04, 8.73], [-2.35, 7.22, 8.7], [-2.41, 0.0, 10.47], [-7.21, 0.01, 10.47], [-2.41, 7.21, 12.15], [-4.81, 0.0, 12.17], [-2.4, 2.41, 12.15], [-4.81, 4.81, 12.17], [-4.81, 7.21, 13.9], [-4.81, 2.4, 13.9], [0.0, 0.0, 15.59], [-7.21, 7.21, 15.59], [-4.81, 0.0, 15.59], [-7.21, 2.4, 15.59], [-2.4, 9.61, 17.29], [-7.21, 0.0, 17.29], [-2.4, 7.21, 18.99], [-4.81, 0.0, 18.99], [-7.21, 7.21, 18.99], [-4.81, 4.81, 18.99], [-4.81, 7.21, 20.69], [-4.81, 2.4, 20.69], [0.0, 0.0, 22.39], [-7.21, 7.21, 22.39], [-4.81, 0.0, 22.39], [-2.4, 7.21, 22.39], [-2.4, 0.0, 24.09], [-7.21, 0.0, 24.09], [-7.19, 2.39, 25.78], [-4.8, 0.0, 25.84], [-7.2, 7.21, 25.77], [-4.81, 4.8, 25.84], [-4.81, 7.21, 27.5], [-4.81, 2.4, 27.55], [-4.95, 4.81, 29.35], [-7.21, 7.16, 29.13], [-4.7, 9.61, 29.33], [-2.4, 7.25, 29.12], [-7.27, 9.52, 30.71], [-5.02, 2.18, 53.03], [-5.74, 9.04, 52.79], [-4.78, 2.32, 50.34], [-6.02, 8.94, 50.1], [-3.9, 0.31, 47.12], [-6.78, 1.27, 46.9], [-3.9, 0.31, 44.43], [-6.79, 1.27, 44.21], [-4.86, 2.23, 41.27], [-5.82, 8.96, 41.05], [-4.86, 2.23, 38.57], [-5.83, 8.96, 38.36], [-4.14, 0.7, 35.44], [-4.89, 7.15, 35.13], [-4.0, 0.32, 32.48], [-7.09, 1.8, 32.55], [-3.1, 7.95, 53.03], [-3.82, 5.19, 52.79], [-2.86, 8.09, 50.34], [-4.09, 5.1, 50.1], [-1.98, 6.08, 47.12], [-4.86, 7.04, 46.9], [-1.98, 6.08, 44.43], [-4.87, 7.04, 44.21], [-2.94, 8.0, 41.27], [-3.9, 5.12, 41.05], [-2.94, 8.0, 38.57], [-3.9, 5.11, 38.36], [-2.18, 6.49, 35.53], [-3.0, 3.29, 35.28], [-1.95, 6.31, 32.78], [-5.07, 7.2, 32.38], [-1.18, 4.11, 53.03], [-1.89, 1.35, 52.79], [-0.94, 4.24, 50.34], [-2.17, 1.26, 50.1], [-9.67, 2.23, 47.12], [-2.94, 3.19, 46.9], [-9.67, 2.23, 44.43], [-2.94, 3.19, 44.21], [-1.02, 4.15, 41.27], [-1.98, 1.27, 41.05], [-1.02, 4.15, 38.57], [-1.98, 1.27, 38.36], [-0.27, 2.59, 35.4], [-1.1, 9.09, 35.04], [-0.18, 2.41, 32.67], [-3.01, 3.05, 32.48], [-8.87, 0.26, 53.03], [-9.58, 7.11, 52.79], [-8.62, 0.4, 50.34], [-0.25, 7.02, 50.1], [-7.75, 8.0, 47.12], [-1.02, 8.96, 46.9], [-7.74, 8.0, 44.43], [-1.02, 8.96, 44.21], [-8.71, 0.31, 41.27], [-9.67, 7.04, 41.05], [-8.7, 0.31, 38.57], [-9.67, 7.04, 38.36], [-7.98, 8.38, 35.51], [-8.68, 5.23, 35.09], [-7.75, 8.04, 32.78], [-1.36, 9.01, 32.31], [-6.95, 6.03, 53.03], [-7.66, 3.27, 52.79], [-6.7, 6.17, 50.34], [-7.94, 3.18, 50.1], [-5.82, 4.15, 47.12], [-8.71, 5.12, 46.9], [-5.82, 4.15, 44.43], [-8.71, 5.11, 44.21], [-6.78, 6.08, 41.27], [-7.74, 3.19, 41.05], [-6.78, 6.08, 38.57], [-7.75, 3.19, 38.36], [-5.94, 4.54, 35.34], [-6.83, 1.38, 35.32], [-5.85, 4.35, 32.49], [-8.78, 5.44, 32.42]], "largest_force_eV_per_A": 0.027}, "notes_on_the_results": {"warnings": ["NdPdBi's bare levels, and so the dipole, are those of its partly filled plane, and may be far from a real surface's. So may the line-up, where the crystals hardly bond.", "In r²SCAN's narrower gaps the two crystals' bands overlap, so charge that passes between them may make the offsets too small."]}, "run_times": ["structure search with the learned potential PET-MAD and D3 (164 atoms): 270 s on 16 vCPUs (AMD EPYC).", "r²SCAN+rVV10 potentials and edges of a bulk crystal in our DFT code, 2 runs (3 to 4 atoms): 4 to 6 s each on 16 vCPUs (AMD EPYC).", "HSE06 band edges of a bulk crystal in our DFT code (3 atoms): 20 s on 16 vCPUs (AMD EPYC).", "HSE06 band edges of a bulk crystal in our DFT code (4 atoms): 9 s on 16 vCPUs (AMD EPYC).", "r²SCAN+rVV10 relaxation of a slab in our DFT code, 3 runs (80 to 164 atoms): 86 to 816 s each on 16 vCPUs (AMD EPYC, Intel Xeon).", "r²SCAN+rVV10 single point of a slab in our DFT code, 3 runs (80 to 164 atoms): 61 to 412 s each on 16 vCPUs (Intel Xeon)."]}